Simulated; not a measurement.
{"series": "Selective deposition: each precursor on a layer of BuCCH [1-hexyne] on bare Cu(111)", "what_changes": "the precursor", "about": "These values are gathered from the members' own records, and the series may have further members that aren't given here. A pair of members is compared in the methods that have both. The methods disagree on it if two put it in opposite orders, each by more than any stated margin, and it's otherwise too close to tell if one is within that margin. Signs are counted likewise. A percentage is null where the mean size is within the margin. Agreement between methods doesn't show that they're right.", "quantities": [{"quantity": "the whole precursor's adsorption energy on the full layer, in eV", "methods_and_checks": ["Plane-wave PAW DFT on slabs in the DFT code. Learned potentials proposed the structures, r²SCAN+rVV10 converged them, and any other method is a single point on those. Energies have no zero-point terms. Each member has the fastest of its searched reactions, by transition-state theory at 250 °C and 10 Pa, so the sort can change along the series. A product can fall back until its by-product leaves, or until a further step uses it up, which is assumed to take a second. An H atom that splits off an arriving molecule on a metal is assumed not to return. The layer is one packing in a small periodic cell, on an ideal slab, and a missing molecule repeats in every cell. A real layer has a range of gaps, and boundaries and dirt, and can spread aside to make room. A co-reactant can also change it, as by hydrolysing a silane's remaining ligands. So these numbers don't say whether a real film grows. No barrier in a layer has been checked against a measurement. Forty cases on layers were searched again, from another seed and with twice the effort. In r²SCAN+rVV10, 76 bound states moved by 0.06 eV on average (5% of the binding), and three were lower by 0.2 to 0.9 eV. 126 reactions' tops moved by 0.15 eV (13% of their mean distance from the gas's level): 12 were lower by 0.2 to 1.3 eV, and 14 higher by 0.2 to 1.0. So the fastest rate at 250 °C moved over a hundredfold on 17 of 75 faces. Both searches share their potentials and their rules for sites, and can miss the same path. These are calculated steps on ideal slabs, and no forecast of whether or where a film grows, even where the methods agree. A rule that we built on such steps called 22 of 50 published cases of selective deposition rightly (44%), where always saying “no selectivity” gets 25."], "members": [{"member": "HfCl₄ [hafnium tetrachloride]", "r²SCAN+rVV10": -0.31, "rev-vdW-DF2": -0.28, "optB88-vdW": -0.43}, {"member": "Ru(EtCp)₂ [bis(ethylcyclopentadienyl)ruthenium]", "r²SCAN+rVV10": -0.41, "rev-vdW-DF2": -0.36, "optB88-vdW": -0.57}, {"member": "RuO₄ [ruthenium tetroxide]", "note": "It binds more strongly beyond a barrier to its entry. It's held by a transfer of charge, with no bond, and so this depends on its coverage.", "r²SCAN+rVV10": -1.09, "rev-vdW-DF2": -0.94, "optB88-vdW": -1.06}]}, {"quantity": "the energy of the fastest reaction's top on the full layer, from the reactants, in eV", "methods_and_checks": ["Plane-wave PAW DFT on slabs in the DFT code. Learned potentials proposed the structures, r²SCAN+rVV10 converged them, and any other method is a single point on those. Energies have no zero-point terms. Each member has the fastest of its searched reactions, by transition-state theory at 250 °C and 10 Pa, so the sort can change along the series. A product can fall back until its by-product leaves, or until a further step uses it up, which is assumed to take a second. An H atom that splits off an arriving molecule on a metal is assumed not to return. The layer is one packing in a small periodic cell, on an ideal slab, and a missing molecule repeats in every cell. A real layer has a range of gaps, and boundaries and dirt, and can spread aside to make room. A co-reactant can also change it, as by hydrolysing a silane's remaining ligands. So these numbers don't say whether a real film grows. No barrier in a layer has been checked against a measurement. Forty cases on layers were searched again, from another seed and with twice the effort. In r²SCAN+rVV10, 76 bound states moved by 0.06 eV on average (5% of the binding), and three were lower by 0.2 to 0.9 eV. 126 reactions' tops moved by 0.15 eV (13% of their mean distance from the gas's level): 12 were lower by 0.2 to 1.3 eV, and 14 higher by 0.2 to 1.0. So the fastest rate at 250 °C moved over a hundredfold on 17 of 75 faces. Both searches share their potentials and their rules for sites, and can miss the same path. These are calculated steps on ideal slabs, and no forecast of whether or where a film grows, even where the methods agree. A rule that we built on such steps called 22 of 50 published cases of selective deposition rightly (44%), where always saying “no selectivity” gets 25."], "members": [{"member": "HfCl₄ [hafnium tetrachloride]", "note": "No attack on the inhibitor was searched, since none of the usual sorts suits it and this precursor. The products of scission of its Hf–Cl bond didn't keep their bonds as DFT relaxed them."}, {"member": "Ru(EtCp)₂ [bis(ethylcyclopentadienyl)ruthenium]", "note": "Ru(EtCp)₂ → C₁₄H₁₇Ru* + H*, by C–H scission. Its top is a constrained structure, and no saddle.", "r²SCAN+rVV10": 3.95, "rev-vdW-DF2": 4.15, "optB88-vdW": 3.9}, {"member": "RuO₄ [ruthenium tetroxide]", "note": "RuO₄ → RuO₃* + O*. Its top is a constrained structure, and no saddle. Somewhere on its path inhibitors have moved across the face, with no barrier calculated for that.", "r²SCAN+rVV10": -0.05, "rev-vdW-DF2": 0.52, "optB88-vdW": 0.32}]}, {"quantity": "the whole precursor's adsorption energy on the layer with one molecule missing, in eV", "methods_and_checks": ["Plane-wave PAW DFT on slabs in the DFT code. Learned potentials proposed the structures, r²SCAN+rVV10 converged them, and any other method is a single point on those. Energies have no zero-point terms. Each member has the fastest of its searched reactions, by transition-state theory at 250 °C and 10 Pa, so the sort can change along the series. A product can fall back until its by-product leaves, or until a further step uses it up, which is assumed to take a second. An H atom that splits off an arriving molecule on a metal is assumed not to return. The layer is one packing in a small periodic cell, on an ideal slab, and a missing molecule repeats in every cell. A real layer has a range of gaps, and boundaries and dirt, and can spread aside to make room. A co-reactant can also change it, as by hydrolysing a silane's remaining ligands. So these numbers don't say whether a real film grows. No barrier in a layer has been checked against a measurement. Forty cases on layers were searched again, from another seed and with twice the effort. In r²SCAN+rVV10, 76 bound states moved by 0.06 eV on average (5% of the binding), and three were lower by 0.2 to 0.9 eV. 126 reactions' tops moved by 0.15 eV (13% of their mean distance from the gas's level): 12 were lower by 0.2 to 1.3 eV, and 14 higher by 0.2 to 1.0. So the fastest rate at 250 °C moved over a hundredfold on 17 of 75 faces. Both searches share their potentials and their rules for sites, and can miss the same path. These are calculated steps on ideal slabs, and no forecast of whether or where a film grows, even where the methods agree. A rule that we built on such steps called 22 of 50 published cases of selective deposition rightly (44%), where always saying “no selectivity” gets 25."], "members": [{"member": "HfCl₄ [hafnium tetrachloride]", "r²SCAN+rVV10": -0.55, "rev-vdW-DF2": -0.47, "optB88-vdW": -0.68}, {"member": "Ru(EtCp)₂ [bis(ethylcyclopentadienyl)ruthenium]", "r²SCAN+rVV10": -0.74, "rev-vdW-DF2": -0.63, "optB88-vdW": -1.0}, {"member": "RuO₄ [ruthenium tetroxide]", "r²SCAN+rVV10": -3.69, "rev-vdW-DF2": -2.69, "optB88-vdW": -2.88}]}, {"quantity": "the energy of the fastest reaction's top on the layer with one molecule missing, from the reactants, in eV", "methods_and_checks": ["Plane-wave PAW DFT on slabs in the DFT code. Learned potentials proposed the structures, r²SCAN+rVV10 converged them, and any other method is a single point on those. Energies have no zero-point terms. Each member has the fastest of its searched reactions, by transition-state theory at 250 °C and 10 Pa, so the sort can change along the series. A product can fall back until its by-product leaves, or until a further step uses it up, which is assumed to take a second. An H atom that splits off an arriving molecule on a metal is assumed not to return. The layer is one packing in a small periodic cell, on an ideal slab, and a missing molecule repeats in every cell. A real layer has a range of gaps, and boundaries and dirt, and can spread aside to make room. A co-reactant can also change it, as by hydrolysing a silane's remaining ligands. So these numbers don't say whether a real film grows. No barrier in a layer has been checked against a measurement. Forty cases on layers were searched again, from another seed and with twice the effort. In r²SCAN+rVV10, 76 bound states moved by 0.06 eV on average (5% of the binding), and three were lower by 0.2 to 0.9 eV. 126 reactions' tops moved by 0.15 eV (13% of their mean distance from the gas's level): 12 were lower by 0.2 to 1.3 eV, and 14 higher by 0.2 to 1.0. So the fastest rate at 250 °C moved over a hundredfold on 17 of 75 faces. Both searches share their potentials and their rules for sites, and can miss the same path. These are calculated steps on ideal slabs, and no forecast of whether or where a film grows, even where the methods agree. A rule that we built on such steps called 22 of 50 published cases of selective deposition rightly (44%), where always saying “no selectivity” gets 25."], "members": [{"member": "HfCl₄ [hafnium tetrachloride]", "note": "No attack on the inhibitor was searched, since none of the usual sorts suits it and this precursor. The products of scission of its Hf–Cl bond didn't keep their bonds as DFT relaxed them."}, {"member": "Ru(EtCp)₂ [bis(ethylcyclopentadienyl)ruthenium]", "note": "Ru(EtCp)₂ → C₁₄H₁₇Ru* + H*, by C–H scission. Somewhere on its path inhibitors have moved across the face, with no barrier calculated for that.", "r²SCAN+rVV10": 1.66, "rev-vdW-DF2": 2.06, "optB88-vdW": 1.78}, {"member": "RuO₄ [ruthenium tetroxide]", "note": "RuO₄ → RuO₃* + O*. Its top is a constrained structure, and no saddle.", "r²SCAN+rVV10": -3.36, "rev-vdW-DF2": -2.27, "optB88-vdW": -2.42}]}]}